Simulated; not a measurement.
{"formula": "Ca5Bi6O8Br12", "space_group": "Immm", "property": "orbital make-up of the electronic states", "method": {"name": "r²SCAN, with Löwdin's projections of the states", "program": "our DFT code", "known_error": "In our tests on 61 crystals, our DFT code and VASP agreed within 0.05 eV on a centre and 1 point on a share nine times in ten, but another choice of orbitals often changes a share by 10 to 60% of itself, and typically moves a centre by 0.1 eV, or by 0.3 for an early metal's d and 0.7 for a metal's p."}, "notes": ["Our DFT code projects the states on free atoms' orbitals, made orthogonal by Löwdin's method, and our own script averages over energy, so counts and shares are approximate.", "A shell's centre is the mean energy of the middle 80% of its filled states, over all its element's atoms, and its marks are the means around their 10% and 90% points. Its count includes its share of the bonds, so a formally empty shell has one too.", "What a shell has below the lowest energy that is counted, as in the 2s bands of N, O and F, is left out, so its count can be short.", "Energies are from the valence-band top, and states are counted down to −12 eV, or −17 for Bi 6s. A shell may have gaps between its marks, so its centre is a mean and needn't be a level. Weight in a distant band can pull a mark far out, and the centre too.", "The shares of the highest filled and the lowest empty state are means over any states that are degenerate with them. Those within 0.3 eV can differ, since a flatter band nearby can outweigh that state.", "The rest of the states lies in shells that aren't named, such as most elements' outer s, or in no orbital, as between the atoms. Most metals' empty p shells aren't projected on, so their neighbours' counts and shares take in part of that weight.", "The empty d shell of Ca is projected on for the shares, and not for the counts.", "The d shell of Ca is wide enough to take in part of the neighbours' states, so its weight in the filled states can be too high.", "These states are calculated without spin–orbit coupling, which would split Bi 6p and Br 4p.", "The remaining notes are on the crystal's structure and ground state.", "The gap in r²SCAN is typically 20 to 30% too narrow, by our tests.", "With spin–orbit coupling a gap in r²SCAN is usually too narrow, so it needn't be nearer the real one than the gap without."], "caution": "The crystal's structure or ground state is in some doubt; see the notes after the results.", "values": {"filled_shells": {"Bi 6s": {"electrons_per_atom": 1.8, "centre_eV": -8.31, "lower_mark_eV": -9.9, "upper_mark_eV": -1.0}, "Bi 6p": {"electrons_per_atom": 1.4, "centre_eV": -3.2, "lower_mark_eV": -4.5, "upper_mark_eV": -1.4}, "O 2p": {"electrons_per_atom": 5.0, "centre_eV": -2.37, "lower_mark_eV": -5.3, "upper_mark_eV": -0.8}, "Br 4p": {"electrons_per_atom": 5.7, "centre_eV": -1.53, "lower_mark_eV": -3.0, "upper_mark_eV": -0.5}}, "shares_within_0.3_eV_of_the_valence_band_top_percent": {"Br 4p": 62, "O 2p": 24, "Bi 6s": 10, "Bi 6p": 2, "Ca 3d": 1, "the rest": 1}, "shares_within_0.3_eV_of_the_conduction_band_bottom_percent": {"Bi 6p": 77, "O 2p": 5, "Br 4p": 3, "Ca 3d": 1, "Bi 6s": 1, "the rest": 14}, "shares_of_the_highest_filled_state_percent": {"Br 4p": 64, "O 2p": 23, "Bi 6s": 11, "Bi 6p": 1, "the rest": 1}, "shares_of_the_lowest_empty_state_percent": {"Bi 6p": 79, "O 2p": 3, "Br 4p": 2, "Bi 6s": 1, "the rest": 15}}, "structure": {"cell": {"a": 5.662, "b": 11.312, "c": 23.133}, "sites": [["Ca", "2a", 0, 0, 0], ["Ca", "4h", 0, 0.2358, 0.5], ["Ca", "4j", 0.5, 0, 0.197], ["Bi", "4i", 0, 0, 0.2981], ["Bi", "8l", 0, 0.2567, 0.2006], ["O", "16o", 0.2426, 0.1281, 0.2493], ["Br", "2b", 0, 0.5, 0.5], ["Br", "2c", 0.5, 0.5, 0], ["Br", "4g", 0, 0.2484, 0], ["Br", "4i", 0, 0, 0.1256], ["Br", "4j", 0.5, 0, 0.3698], ["Br", "8l", 0, 0.2638, 0.3755]], "relaxed_in": "r²SCAN", "starting_structure": "a guess, made by putting other elements into another crystal's structure, and relaxing or resizing it with learned potentials"}, "ground_state": {"method": "r²SCAN", "program": "our DFT code", "energy_above_hull_meV_per_atom": 0, "magnetic_order": "none"}, "notes_on_the_results": {"notes": ["The remaining notes are on the crystal's structure and ground state.", "The ground state's band edges weren't searched for again with spin–orbit coupling, so its gap with that may be too wide."]}, "run_times": {"this_property": ["Our DFT code, r²SCAN single point with density of states, 2 runs (31 atoms, 5×5×5 k-mesh, 10×10×10 k-mesh for the density of states): 3.7 to 4.1 min each on 16 vCPUs (Intel Xeon).", "Of these, the runs added for the analysis of the shells (methods run: r²SCAN) used 65 vCPU-minutes.", "Of these, the runs added for the analysis of the band edges (methods run: r²SCAN) used 59 vCPU-minutes.", "A calculation may also rest on runs that weren't added for it."]}}